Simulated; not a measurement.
{"formula": "Ca2GaAl7", "space_group": "P4mm", "property": "Bader charges", "method": {"name": "r²SCAN, with Bader's analysis of an all-electron density by linearised augmented plane waves (LAPW), on the structure that was relaxed by PAW", "program": "The DFT code, after a first analysis in the DFT code", "known_error": "LAPW is used since a first analysis by PAW showed a very flat density between the atoms. There a small change of the density can create, remove or multiply the electrons outside the atoms, and the DFT code warns that even a small error or strain can change an atom's charge by over 1 e. We give no figure for LAPW's own error, and these values are for one functional, one volume and one k-mesh, and for its default basis. A larger basis can still change or remove a faint maximum."}, "notes": ["Sites are numbered by element in the order of the structure's list, and are given only where an element's atoms differ by 0.05 e or more.", "A Bader charge is not an oxidation state: in a salt it's usually smaller, and in an alloy it also counts how the atoms share the space.", "Our own script averages the atoms' charges, and gives any maximum of the density on a bond between two like atoms of a non-metal or metalloid to those atoms.", "Electrons between the atoms, as in an electride, count as an atom's unless the density has a maximum there."], "values": {"mean_charges_e": {"Ca": 1.37, "Ga": -2.26, "Al": 0.02}, "charges_of_unlike_sites_e": {"Al1": -0.26, "Al2": -0.42, "Al3": -0.33, "Al4": 0.04, "Al5": 0.53}, "mean_basin_volumes_Å3": {"Ca": 15.0, "Ga": 32.8, "Al": 19.9}, "electrons_outside_the_atoms_per_formula_unit": 0.62}, "structure": {"cell": {"a": 4.312, "c": 11.108}, "sites": [["Ca", "1a", 0, 0, 0], ["Ca", "1b", 0.5, 0.5, 0.5009], ["Ga", "1a", 0, 0, 0.612], ["Al", "1a", 0, 0, 0.3884], ["Al", "1b", 0.5, 0.5, 0.1127], ["Al", "1b", 0.5, 0.5, 0.8831], ["Al", "2c", 0.5, 0, 0.2505], ["Al", "2c", 0.5, 0, 0.7453]], "relaxed_in": "r²SCAN", "starting_structure": "a guess, made by putting other elements into another crystal's structure, and relaxing or resizing it with learned potentials"}, "ground_state": {"method": "r²SCAN", "program": "dft", "energy_above_hull_meV_per_atom": 0, "magnetic_order": "none"}, "notes_on_the_results": {"notes": ["The density has maxima away from the nuclei, whose 0.62 electrons per formula unit belong to no atom.", "The cell's one such maximum is faint: on the way to a nearby nucleus the density falls by only 0.36%. The charges of a formula unit's atoms add up to the electrons outside the atoms, and so depend on it too.", "All the electrons outside the atoms lie on bonds between two Al atoms. It's only by convention that they count as no atom's, since our script would give such a maximum between two Si atoms to those atoms.", "Without the faint maxima, the charge of one of Al's sites would be about 0.31 e lower, by a rough estimate that shares each maximum equally among its nearest atoms.", "No other run in this record confirms LAPW's figures.", "The basins leave out 2% of the cell, where the density is under 0.001 electrons per bohr³ or belongs to no atom."]}, "run_times": {"this_property": ["r²SCAN single point with Bader charges (10 atoms, 432 k-points): 27 s on 4 vCPUs (AMD EPYC).", "r²SCAN all-electron LAPW single point with Bader charges (10 atoms, 432 k-points): 2.1 min on 4 vCPUs (Intel Xeon).", "Together these used 10 vCPU-minutes."]}}